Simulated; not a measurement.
{"material": "P4₂/mnm MgSb₂O₆(100) on P2₁2₁2₁ KAs(001)", "family": "junctions of semiconductors and insulators", "design": {"substrate": "KAs", "film": "MgSb2O6", "fit": 1}, "method": "One abrupt interface between two stoichiometric slabs in vacuum, at 0 K, with the film strained to the substrate. Indices are on the axes of each space group's standard setting. Each crystal was relaxed beforehand in r²SCAN+rVV10 in VASP. The learned potential PET-MAD ranked its faces and endings, and with D3 chose the arrangement, and but for magnetic metals and some other magnets set the film's thinning and inner displacements and each slab's far face, which DFT holds as they are. r²SCAN+rVV10 in our DFT code (PAW, 480 eV, dipole correction) relaxed up to 6 Å on each side of the interface, and the same atoms of each slab alone, for up to three pairs of endings. The values are those of the pair with the highest work of separation less the cost of its two cuts, which is the potential's less what the bare slabs gain in DFT. Band edges are those of the unstrained bulk crystals in HSE06, plus any spin–orbit shift from r²SCAN in VASP, lined up by the atoms' potentials in each slab's middle, and followed to the interface along any field there.", "check_against_measurements": {"summary": "The valence offsets were compared with published measurements on 103 pairs, whatever face was measured, and the conduction offsets on 40, many of them derived from measured gaps. They were 0.91 and 0.93 eV off (root mean square). Half of the valence offsets were within 0.38 eV, but 19 missed by over 1 eV, and the worst by 3.9 eV. Sorted afterwards, those with a face that is said to be made neutral by a partly filled plane, or with a warning of a field, did no better than predicting no change, and those with a gap of over 6 eV were about 1.2 eV off. The work and the dipole are unchecked. About a fifth of the library was added after this comparison: most of its magnets, ordered alloys and semimetals, every crystal of over 24 atoms, and those with Pr, Nd or a noble gas.", "properties": {"valence offset": {"bar": "missed, with a mean error in a change of 0.92 eV, against a bar of 0.35 and 1.76 for predicting no change", "least_change_taken_as_resolved": "0.95 eV"}, "conduction offset": {"bar": "missed, with a mean error in a change of 0.70 eV, against a bar of 0.35 and 1.42 for predicting no change", "least_change_taken_as_resolved": "0.95 eV"}}}, "warnings": ["Nothing tests how far the two crystals would react in time, or whether this interface could be grown. Other faces, endings or oxygen contents can give very different values."], "caution": "Some of these results are doubtful; see the notes after them.", "substrate": {"formula": "KAs", "space_group": "P2_12_12_1", "lattice_lengths_A": [6.401, 6.633, 11.551], "face": "(001)", "cells_in_the_ending": 1, "outer_planes_before_relaxing": "K, As at 1.2 Å, K at 1.5 Å, As at 2.1 Å", "on_the_relaxed_bare_face": "each element's outermost atom lies at a depth of 0.0 Å for K and 1.0 Å for As", "hse06_gap_eV": 1.35, "r2scan_rvv10_gap_without_spin_orbit_coupling_eV": 1.0, "spin_orbit_coupling_included": true, "bare_ionisation_energy_eV": 2.16, "bare_electron_affinity_eV": 0.81}, "film": {"formula": "MgSb2O6", "space_group": "P4_2/mnm", "lattice_lengths_A": [4.65, 4.65, 9.254], "face": "(100)", "cells_in_the_ending": 1, "outer_planes_before_relaxing": "O₃, MgSb₂ at 0.9 Å, O₃ at 1.8 Å, O₃ at 2.3 Å", "on_the_relaxed_bare_face": "each element's outermost atom lies at a depth of 0.0 Å for O, 1.0 Å for Mg and 1.1 Å for Sb", "note": "The lattice lengths are the unstrained crystal's, and the bare levels the strained film's.", "hse06_gap_eV": 3.27, "r2scan_rvv10_gap_without_spin_orbit_coupling_eV": 2.16, "spin_orbit_coupling_included": true, "bare_ionisation_energy_eV": 9.5, "bare_electron_affinity_eV": 6.22}, "fit": "2 cells of MgSb₂O₆(100) on 2 of KAs(001), with [001] along [110], in 84.9 Å² and 208 atoms; the film is strained by +1.1% and −2.4% in the plane and +0.9% along its normal", "values": {"valence_offset_eV": -3.07, "conduction_offset_eV": -1.14, "work_of_separation_J_per_m2": 0.89, "shortest_distance_across_A": 2.43, "interface_dipole_eV": 4.27, "alignment": "staggered (type II), with the lower conduction edge in MgSb₂O₆ and the higher valence edge in KAs"}, "standard_errors": {"valence_offset_eV": 0.2, "conduction_offset_eV": 0.2, "interface_dipole_eV": 0.2}, "definitions": {"valence_offset_eV": "The film's valence edge less the substrate's.", "conduction_offset_eV": "The film's conduction edge less the substrate's.", "work_of_separation_J_per_m2": "The energy to part the interface into two relaxed slabs, with the film still strained.", "shortest_distance_across_A": "The shortest distance between an atom of the substrate and one of the film.", "interface_dipole_eV": "How far joining raises the film's levels against the substrate's, from where a common vacuum level puts them.", "standard_errors": "Rough allowances for tied endings, a field in a slab, charge in r²SCAN's bands or a semimetal's gap on the k-mesh. They aren't statistical, and leave out the method's own error."}, "search": ["the learned potential PET-MAD, with D3's dispersion, relaxed 32 placings, and has a work of separation of 1.04 J/m² for this one", "KAs ends, before relaxing and in one cell of its face, in K, As at 1.2 Å, K at 1.5 Å, As at 2.1 Å", "MgSb₂O₆ ends, before relaxing and in one cell of its face, in O₃, MgSb₂ at 0.9 Å, O₃ at 1.8 Å, O₃ at 2.3 Å"], "other_endings": [], "bonding": "shortest distance across 2.43 Å (O–K, the film's atom first); contacts within 1.17 times their covalent radii and 0.7 Å of both atoms' shortest: O–K 8.2 per nm² at 2.43–3.10 Å", "structure": {"cell_A": [[6.401, 6.633, 0.0], [-6.401, 6.633, 0.0], [0.0, 0.0, 56.0]], "symbols": "K As K As As K As K K As K As As K As K K As K As As K As K K As K As As K As K K As K As As K As K K As K As As K As K K As K As As K As K K As K As As K As K O O O Mg Sb Sb O O O O O O Mg Sb Sb O O O O O O Mg Sb Sb O O O O O O Mg Sb Sb O O O O O O Mg Sb Sb O O O O O O Mg Sb Sb O O O O O O Mg Sb Sb O O O O O O Mg Sb Sb O O O O O O Mg Sb Sb O O O O O O Mg Sb Sb O O O O O O Mg Sb Sb O O O O O O Mg Sb Sb O O O O O O Mg Sb Sb O O O O O O Mg Sb Sb O O O O O O Mg Sb Sb O O O O O O Mg Sb Sb O O O", "substrate_atoms": 64, "positions_from_the_learned_potential_A": [[-2.21, 9.1, 6.6], [1.05, 2.15, 7.68], [-0.42, 12.56, 8.08], [-3.74, 7.06, 8.53], [-0.57, 9.53, 9.4], [2.61, 4.04, 9.91], [-2.11, 7.8, 10.27], [-5.29, 7.62, 11.43], [-1.09, 10.97, 12.28], [2.11, 4.49, 13.44], [-2.58, 7.35, 13.8], [0.59, 6.21, 14.38], [-2.61, 10.37, 15.13], [0.62, 2.6, 15.72], [-1.09, 12.09, 16.07], [2.11, 5.62, 17.23], [-2.11, 8.94, 18.06], [1.09, 2.14, 19.22], [-0.62, 12.55, 19.57], [-3.79, 7.05, 20.16], [-0.59, 9.53, 20.91], [2.58, 4.04, 21.49], [-2.11, 7.81, 21.85], [-5.31, 7.65, 23.01], [-1.06, 10.87, 23.91], [2.13, 4.43, 24.9], [-2.67, 7.33, 25.44], [0.54, 6.11, 25.84], [-2.66, 10.34, 26.64], [-0.56, 1.98, 28.44], [-1.07, 11.98, 27.5], [1.79, 5.04, 28.86], [-2.21, 2.47, 6.6], [1.05, 8.78, 7.68], [-0.42, 5.92, 8.08], [2.66, 7.06, 8.53], [-0.57, 2.9, 9.4], [-3.79, 4.04, 9.91], [4.29, 7.8, 10.27], [1.11, 7.62, 11.43], [-1.09, 4.33, 12.28], [-4.29, 4.49, 13.44], [3.82, 7.35, 13.8], [-5.81, 6.21, 14.38], [-2.61, 3.74, 15.13], [0.62, 9.23, 15.72], [-1.09, 5.46, 16.07], [-4.29, 5.62, 17.23], [-2.11, 2.3, 18.06], [1.09, 8.78, 19.22], [-0.62, 5.91, 19.57], [2.61, 7.05, 20.16], [-0.59, 2.9, 20.91], [-3.82, 4.04, 21.49], [4.29, 7.81, 21.85], [1.09, 7.65, 23.01], [-1.06, 4.07, 23.99], [2.02, 11.12, 24.89], [3.68, 7.26, 25.45], [-5.87, 6.24, 25.9], [-2.86, 3.68, 26.61], [0.47, 9.08, 28.01], [-1.11, 5.22, 27.39], [-3.98, 5.95, 28.87], [-4.48, 6.75, 49.4], [-0.38, 11.0, 49.39], [-2.6, 9.03, 49.26], [1.18, 11.79, 48.43], [-0.99, 9.63, 48.29], [-3.13, 7.38, 48.29], [-1.27, 7.73, 47.58], [0.84, 9.84, 47.46], [-3.35, 5.53, 47.46], [-3.98, 8.29, 46.78], [-1.84, 10.53, 46.79], [0.29, 12.75, 46.82], [-0.42, 6.81, 45.92], [-2.53, 4.58, 45.95], [1.75, 8.98, 45.95], [2.16, 10.73, 45.08], [0.03, 8.6, 45.04], [-2.16, 6.32, 45.04], [-4.77, 6.94, 44.49], [-0.55, 11.29, 44.5], [-2.65, 9.08, 44.46], [1.2, 11.76, 43.59], [-0.93, 9.57, 43.59], [-3.07, 7.33, 43.59], [-1.37, 7.83, 42.69], [0.75, 9.97, 42.66], [-3.47, 5.62, 42.65], [-4.05, 8.31, 42.16], [-1.87, 10.6, 42.17], [0.22, 12.8, 42.13], [-0.4, 6.79, 41.24], [-2.53, 4.59, 41.24], [1.73, 8.99, 41.24], [2.17, 10.73, 40.34], [0.04, 8.58, 40.32], [-2.13, 6.3, 40.31], [-4.75, 6.92, 39.82], [-0.53, 11.27, 39.83], [-2.63, 9.07, 39.79], [1.2, 11.76, 38.89], [-0.93, 9.57, 38.9], [-3.07, 7.33, 38.9], [-1.37, 7.83, 38.0], [0.75, 9.97, 37.97], [-3.47, 5.62, 37.96], [-4.05, 8.31, 37.47], [-1.87, 10.6, 37.48], [0.22, 12.8, 37.44], [-0.4, 6.79, 36.55], [-2.53, 4.59, 36.55], [1.73, 8.99, 36.55], [2.17, 10.72, 35.63], [0.04, 8.58, 35.59], [-2.13, 6.31, 35.59], [-4.79, 6.96, 35.04], [-0.57, 11.3, 35.05], [-2.65, 9.1, 35.02], [1.19, 11.78, 34.23], [-0.92, 9.56, 34.19], [-3.05, 7.33, 34.21], [-1.34, 7.81, 33.26], [0.79, 9.96, 33.24], [-3.47, 5.58, 33.29], [-3.96, 8.2, 32.65], [-1.75, 10.5, 32.64], [0.32, 12.69, 32.53], [-0.47, 6.83, 31.75], [-2.57, 4.63, 31.88], [1.69, 8.99, 31.83], [2.27, 10.61, 30.78], [0.43, 8.29, 30.59], [-2.05, 6.03, 30.72], [-1.28, 3.43, 49.4], [2.82, 7.68, 49.39], [0.6, 5.71, 49.26], [4.38, 8.48, 48.43], [2.21, 6.31, 48.29], [0.07, 4.07, 48.29], [1.93, 4.41, 47.58], [4.04, 6.53, 47.46], [-0.15, 2.21, 47.46], [-0.78, 4.97, 46.78], [1.36, 7.21, 46.79], [3.49, 9.43, 46.82], [2.78, 3.49, 45.92], [0.67, 1.26, 45.95], [4.95, 5.66, 45.95], [5.36, 7.42, 45.08], [3.23, 5.29, 45.04], [1.04, 3.0, 45.04], [-1.57, 3.62, 44.49], [2.65, 7.97, 44.5], [0.55, 5.77, 44.46], [4.4, 8.45, 43.59], [2.27, 6.25, 43.59], [0.13, 4.01, 43.59], [1.83, 4.51, 42.69], [3.95, 6.65, 42.66], [-0.27, 2.31, 42.65], [-0.85, 5.0, 42.16], [1.33, 7.28, 42.17], [3.43, 9.49, 42.13], [2.8, 3.47, 41.24], [0.67, 1.28, 41.24], [4.93, 5.67, 41.24], [5.37, 7.41, 40.34], [3.25, 5.27, 40.32], [1.07, 2.98, 40.31], [-1.55, 3.61, 39.82], [2.67, 7.96, 39.83], [0.57, 5.75, 39.79], [4.4, 8.45, 38.89], [2.27, 6.25, 38.9], [0.13, 4.01, 38.9], [1.83, 4.51, 38.0], [3.95, 6.65, 37.97], [-0.27, 2.31, 37.96], [-0.85, 5.0, 37.47], [1.33, 7.28, 37.48], [3.43, 9.49, 37.44], [2.8, 3.47, 36.55], [0.67, 1.28, 36.55], [4.93, 5.67, 36.55], [5.38, 7.4, 35.63], [3.25, 5.26, 35.59], [1.07, 2.99, 35.59], [-1.59, 3.65, 35.04], [2.63, 7.98, 35.05], [0.55, 5.78, 35.02], [4.39, 8.46, 34.24], [2.27, 6.24, 34.19], [0.15, 4.02, 34.2], [1.86, 4.48, 33.27], [4.0, 6.66, 33.26], [-0.27, 2.28, 33.26], [-0.74, 4.89, 32.62], [1.42, 7.18, 32.65], [3.53, 9.37, 32.56], [2.79, 3.46, 31.81], [0.63, 1.32, 31.86], [4.86, 5.7, 31.82], [5.45, 7.33, 30.78], [3.46, 5.06, 30.73], [1.26, 2.61, 30.61]], "relaxed_positions_A": [[-2.21, 9.1, 6.6], [1.05, 2.15, 7.68], [-0.42, 12.56, 8.08], [-3.74, 7.06, 8.53], [-0.57, 9.53, 9.4], [2.61, 4.04, 9.91], [-2.11, 7.8, 10.27], [-5.29, 7.62, 11.43], [-1.09, 10.97, 12.28], [2.11, 4.49, 13.44], [-2.58, 7.35, 13.8], [0.59, 6.21, 14.38], [-2.61, 10.37, 15.13], [0.62, 2.6, 15.72], [-1.09, 12.09, 16.07], [2.11, 5.62, 17.23], [-2.11, 8.94, 18.06], [1.09, 2.14, 19.22], [-0.62, 12.55, 19.57], [-3.79, 7.05, 20.16], [-0.59, 9.53, 20.91], [2.58, 4.04, 21.49], [-2.11, 7.81, 21.85], [-5.31, 7.65, 23.01], [-1.18, 11.13, 23.82], [2.06, 4.56, 24.93], [-2.58, 7.47, 25.33], [0.45, 6.2, 25.93], [-2.69, 10.47, 26.62], [-0.55, 2.11, 28.7], [-1.12, 12.22, 27.27], [1.71, 5.04, 28.96], [-2.21, 2.47, 6.6], [1.05, 8.78, 7.68], [-0.42, 5.92, 8.08], [2.66, 7.06, 8.53], [-0.57, 2.9, 9.4], [-3.79, 4.04, 9.91], [4.29, 7.8, 10.27], [1.11, 7.62, 11.43], [-1.09, 4.33, 12.28], [-4.29, 4.49, 13.44], [3.82, 7.35, 13.8], [-5.81, 6.21, 14.38], [-2.61, 3.74, 15.13], [0.62, 9.23, 15.72], [-1.09, 5.46, 16.07], [-4.29, 5.62, 17.23], [-2.11, 2.3, 18.06], [1.09, 8.78, 19.22], [-0.62, 5.91, 19.57], [2.61, 7.05, 20.16], [-0.59, 2.9, 20.91], [-3.82, 4.04, 21.49], [4.29, 7.81, 21.85], [1.09, 7.65, 23.01], [-1.1, 4.18, 23.95], [2.0, 10.95, 24.6], [3.38, 7.59, 25.57], [-5.41, 5.94, 26.14], [-3.32, 4.17, 26.77], [0.17, 9.28, 28.3], [-1.2, 5.22, 27.4], [-3.91, 6.33, 29.33], [-4.3, 6.66, 49.38], [-0.2, 10.91, 49.37], [-2.42, 8.93, 49.24], [1.36, 11.7, 48.41], [-0.81, 9.54, 48.27], [-2.95, 7.29, 48.27], [-1.09, 7.63, 47.56], [1.02, 9.75, 47.44], [-3.17, 5.44, 47.44], [-3.8, 8.19, 46.76], [-1.66, 10.43, 46.77], [0.47, 12.65, 46.8], [-0.24, 6.71, 45.9], [-2.35, 4.48, 45.93], [1.93, 8.88, 45.93], [2.34, 10.64, 45.06], [0.21, 8.51, 45.02], [-1.98, 6.22, 45.02], [-4.59, 6.84, 44.47], [-0.37, 11.2, 44.48], [-2.47, 8.99, 44.44], [1.38, 11.67, 43.57], [-0.76, 9.47, 43.57], [-2.89, 7.23, 43.57], [-1.2, 7.73, 42.67], [0.93, 9.88, 42.64], [-3.29, 5.53, 42.63], [-3.87, 8.22, 42.14], [-1.69, 10.5, 42.15], [0.4, 12.71, 42.11], [-0.22, 6.69, 41.22], [-2.36, 4.5, 41.22], [1.91, 8.89, 41.22], [2.35, 10.63, 40.32], [0.22, 8.49, 40.3], [-1.95, 6.2, 40.29], [-4.58, 6.83, 39.8], [-0.35, 11.18, 39.81], [-2.45, 8.97, 39.77], [1.38, 11.67, 38.87], [-0.76, 9.47, 38.88], [-2.89, 7.23, 38.88], [-1.2, 7.73, 37.98], [0.93, 9.88, 37.95], [-3.29, 5.53, 37.94], [-3.87, 8.22, 37.45], [-1.69, 10.5, 37.46], [0.4, 12.71, 37.42], [-0.22, 6.69, 36.53], [-2.36, 4.5, 36.53], [1.91, 8.89, 36.53], [2.33, 10.64, 35.64], [0.22, 8.52, 35.59], [-1.96, 6.21, 35.61], [-4.59, 6.85, 35.1], [-0.38, 11.2, 35.08], [-2.45, 8.96, 35.1], [1.33, 11.73, 34.16], [-0.79, 9.48, 34.17], [-2.89, 7.25, 34.2], [-1.15, 7.66, 33.32], [0.94, 9.9, 33.24], [-3.23, 5.46, 33.35], [-3.8, 8.14, 32.72], [-1.69, 10.3, 32.68], [0.66, 12.73, 32.54], [-0.25, 6.73, 31.81], [-2.36, 4.53, 31.93], [1.87, 8.92, 31.87], [2.5, 10.52, 30.81], [0.63, 8.23, 30.62], [-1.79, 5.89, 30.74], [-1.1, 3.34, 49.38], [3.0, 7.59, 49.37], [0.78, 5.62, 49.24], [4.56, 8.38, 48.41], [2.39, 6.22, 48.27], [0.25, 3.97, 48.27], [2.11, 4.32, 47.56], [4.22, 6.43, 47.44], [0.03, 2.12, 47.44], [-0.6, 4.88, 46.76], [1.54, 7.12, 46.77], [3.67, 9.33, 46.8], [2.96, 3.4, 45.9], [0.85, 1.16, 45.93], [5.13, 5.57, 45.93], [5.54, 7.32, 45.06], [3.41, 5.19, 45.02], [1.22, 2.9, 45.02], [-1.39, 3.52, 44.47], [2.83, 7.88, 44.48], [0.73, 5.67, 44.44], [4.58, 8.35, 43.57], [2.44, 6.16, 43.57], [0.31, 3.92, 43.57], [2.0, 4.42, 42.67], [4.13, 6.56, 42.64], [-0.09, 2.21, 42.63], [-0.67, 4.9, 42.14], [1.51, 7.19, 42.15], [3.6, 9.39, 42.11], [2.98, 3.38, 41.22], [0.84, 1.18, 41.22], [5.11, 5.58, 41.22], [5.55, 7.32, 40.32], [3.42, 5.17, 40.3], [1.25, 2.88, 40.29], [-1.38, 3.51, 39.8], [2.85, 7.86, 39.81], [0.75, 5.66, 39.77], [4.58, 8.35, 38.87], [2.44, 6.16, 38.88], [0.31, 3.92, 38.88], [2.0, 4.42, 37.98], [4.13, 6.56, 37.95], [-0.09, 2.21, 37.94], [-0.67, 4.9, 37.45], [1.51, 7.19, 37.46], [3.6, 9.39, 37.42], [2.98, 3.38, 36.53], [0.84, 1.18, 36.53], [5.11, 5.58, 36.53], [5.55, 7.32, 35.65], [3.42, 5.17, 35.62], [1.23, 2.91, 35.65], [-1.4, 3.54, 35.08], [2.84, 7.87, 35.08], [0.78, 5.72, 35.04], [4.6, 8.29, 34.17], [2.54, 6.12, 34.12], [0.33, 3.96, 34.26], [2.02, 4.35, 33.34], [4.22, 6.46, 33.19], [-0.06, 2.24, 33.36], [-0.55, 4.78, 32.67], [1.59, 7.14, 32.7], [3.68, 9.31, 32.63], [2.9, 3.36, 31.84], [0.74, 1.25, 31.93], [5.03, 5.46, 31.46], [5.52, 7.55, 30.91], [3.22, 5.05, 30.87], [1.5, 2.41, 30.6]], "largest_force_eV_per_A": 0.084}, "notes_on_the_results": {"warnings": ["In r²SCAN's narrower gaps the two crystals' bands overlap, so charge that passes between them may make the offsets too small.", "The joined cell has rearranged, moving an atom of K in KAs by 1.9 Å, and another search could end elsewhere."]}, "run_times": ["structure search with the learned potential PET-MAD and D3 (208 atoms): 892 s on 16 vCPUs (AMD EPYC).", "r²SCAN+rVV10 potentials and edges of a bulk crystal in our DFT code, 2 runs (16 to 18 atoms): 7 to 16 s each on 16 vCPUs (AMD EPYC, Intel Xeon).", "HSE06 band edges of a bulk crystal in our DFT code, 2 runs (16 to 18 atoms): 8 to 13 s each on 16 vCPUs (AMD EPYC).", "r²SCAN+rVV10 relaxation of a slab in our DFT code, 4 runs (64 to 208 atoms): 88 to 2,144 s each on 16 vCPUs (Intel Xeon).", "r²SCAN+rVV10 single point of a slab in our DFT code, 3 runs (64 to 208 atoms): 19 to 202 s each on 16 vCPUs (AMD EPYC, Intel Xeon)."]}